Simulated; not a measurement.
{"material": "I4/mmm Li₂CN₂(101) on P2₁2₁2₁ BaGeO₃(001)", "family": "junctions of semiconductors and insulators", "design": {"substrate": "BaGeO3", "film": "Li2CN2", "fit": 1}, "method": "One abrupt interface between two stoichiometric slabs in vacuum, at 0 K, with the film strained to the substrate. Indices are on the axes of each space group's standard setting. Each crystal was relaxed beforehand in r²SCAN+rVV10 in VASP. The learned potential PET-MAD ranked its faces and endings, and with D3 chose the arrangement, and but for magnetic metals and some other magnets set the film's thinning and inner displacements and each slab's far face, which DFT holds as they are. r²SCAN+rVV10 in our DFT code (PAW, 480 eV, dipole correction) relaxed up to 6 Å on each side of the interface, and the same atoms of each slab alone, for up to three pairs of endings. The values are those of the pair with the highest work of separation less the cost of its two cuts, which is the potential's less what the bare slabs gain in DFT. Band edges are those of the unstrained bulk crystals in HSE06, plus any spin–orbit shift from r²SCAN in VASP, lined up by the atoms' potentials in each slab's middle, and followed to the interface along any field there.", "check_against_measurements": {"summary": "The valence offsets were compared with published measurements on 103 pairs, whatever face was measured, and the conduction offsets on 40, many of them derived from measured gaps. They were 0.91 and 0.93 eV off (root mean square). Half of the valence offsets were within 0.38 eV, but 19 missed by over 1 eV, and the worst by 3.9 eV. Sorted afterwards, those with a face that is said to be made neutral by a partly filled plane, or with a warning of a field, did no better than predicting no change, and those with a gap of over 6 eV were about 1.2 eV off. The work and the dipole are unchecked. About a fifth of the library was added after this comparison: most of its magnets, ordered alloys and semimetals, every crystal of over 24 atoms, and those with Pr, Nd or a noble gas.", "properties": {"valence offset": {"bar": "missed, with a mean error in a change of 0.92 eV, against a bar of 0.35 and 1.76 for predicting no change", "least_change_taken_as_resolved": "0.95 eV"}, "conduction offset": {"bar": "missed, with a mean error in a change of 0.70 eV, against a bar of 0.35 and 1.42 for predicting no change", "least_change_taken_as_resolved": "0.95 eV"}}}, "known_limit": "Our DFT code often warns that a k-mesh, which is shifted off Γ, lacks the crystal's symmetry. For 107 bulk crystals with that warning, the HSE06 gaps were within 0.1 eV of VASP's. Its effect on the slabs is untested.", "warnings": ["Nothing tests how far the two crystals would react in time, or whether this interface could be grown. Other faces, endings or oxygen contents can give very different values."], "substrate": {"formula": "BaGeO3", "space_group": "P2_12_12_1", "lattice_lengths_A": [4.594, 5.7, 12.793], "face": "(001)", "cells_in_the_ending": 1, "outer_planes_before_relaxing": "O, Ba at 0.5 Å, GeO at 1.2 Å, O at 1.6 Å", "on_the_relaxed_bare_face": "each element's outermost atom lies at a depth of 0.0 Å for O, 0.4 Å for Ba and 1.1 Å for Ge", "hse06_gap_eV": 5.51, "r2scan_rvv10_gap_without_spin_orbit_coupling_eV": 4.32, "spin_orbit_coupling_included": true, "bare_ionisation_energy_eV": 6.62, "bare_electron_affinity_eV": 1.11}, "film": {"formula": "Li2CN2", "space_group": "I4/mmm", "lattice_lengths_A": [3.635, 3.635, 8.727], "face": "(101)", "cells_in_the_ending": 1, "outer_planes_before_relaxing": "Li, N at 0.4 Å, C at 0.8 Å, N at 1.3 Å", "on_the_relaxed_bare_face": "each element's outermost atom lies at a depth of 0.0 Å for Li, 0.2 Å for N and 0.7 Å for C", "note": "The lattice lengths are the unstrained crystal's, and the bare levels the strained film's.", "hse06_gap_eV": 4.92, "r2scan_rvv10_gap_without_spin_orbit_coupling_eV": 3.94, "spin_orbit_coupling_included": false, "bare_ionisation_energy_eV": 5.36, "bare_electron_affinity_eV": 0.44}, "fit": "3 cells of Li₂CN₂(101) on 2 of BaGeO₃(001), with [1-3-1] along [110], in 52.4 Å² and 150 atoms; the film is strained by +4.5% and −2.8% in the plane and +0.8% along its normal", "values": {"valence_offset_eV": 2.29, "conduction_offset_eV": 1.7, "work_of_separation_J_per_m2": 0.71, "shortest_distance_across_A": 1.9, "interface_dipole_eV": 1.02, "alignment": "staggered (type II), with the lower conduction edge in BaGeO₃ and the higher valence edge in Li₂CN₂"}, "standard_errors": {}, "definitions": {"valence_offset_eV": "The film's valence edge less the substrate's.", "conduction_offset_eV": "The film's conduction edge less the substrate's.", "work_of_separation_J_per_m2": "The energy to part the interface into two relaxed slabs, with the film still strained.", "shortest_distance_across_A": "The shortest distance between an atom of the substrate and one of the film.", "interface_dipole_eV": "How far joining raises the film's levels against the substrate's, from where a common vacuum level puts them."}, "search": ["the learned potential PET-MAD, with D3's dispersion, relaxed 32 placings, and has a work of separation of 0.78 J/m² for this one", "BaGeO₃ ends, before relaxing and in one cell of its face, in O, Ba at 0.5 Å, GeO at 1.2 Å, O at 1.6 Å", "Li₂CN₂ ends, before relaxing and in one cell of its face, in Li, N at 0.4 Å, C at 0.8 Å, N at 1.3 Å"], "other_endings": [], "bonding": "shortest distance across 1.90 Å (Li–O, the film's atom first); contacts within 1.17 times their covalent radii and 0.7 Å of both atoms' shortest: Li–O 5.7 per nm² at 1.90–2.08 Å, N–Ba 3.8 per nm² at 2.80–2.82 Å, C–Ba 3.8 per nm² at 3.23–3.24 Å", "structure": {"cell_A": [[4.594, 5.7, 0.0], [-4.594, 5.7, 0.0], [0.0, 0.0, 50.4]], "symbols": "O Ba O Ge O O Ge O Ba O O Ba O Ge O O Ge O Ba O O Ba O Ge O O Ge O Ba O O Ba O Ge O O Ge O Ba O O Ba O Ge O O Ge O Ba O O Ba O Ge O O Ge O Ba O Li N C N Li Li N C N Li Li N C N Li Li N C N Li Li N C N Li Li N C N Li Li N C N Li Li N C N Li Li N C N Li Li N C N Li Li N C N Li Li N C N Li Li N C N Li Li N C N Li Li N C N Li Li N C N Li Li N C N Li Li N C N Li", "substrate_atoms": 60, "positions_from_the_learned_potential_A": [[1.08, 5.24, 6.55], [-1.29, 6.71, 6.96], [1.07, 2.3, 7.49], [0.78, 3.98, 7.67], [-1.01, 9.71, 8.01], [1.28, 4.43, 9.37], [3.06, 4.56, 9.64], [-1.24, 6.27, 9.72], [1.0, 1.8, 10.44], [-1.19, 9.2, 10.94], [-3.42, 6.34, 12.82], [3.55, 4.67, 13.29], [1.2, 3.45, 13.95], [-3.11, 7.45, 14.1], [-1.32, 7.35, 14.41], [-3.62, 6.9, 15.74], [-0.81, 6.8, 16.05], [3.49, 5.1, 16.2], [1.26, 3.88, 16.86], [-1.13, 7.91, 17.33], [1.2, 5.02, 19.27], [-1.26, 6.61, 19.64], [1.18, 2.22, 20.43], [0.88, 3.92, 20.56], [-1.0, 9.99, 21.01], [1.31, 4.5, 22.22], [3.05, 4.41, 22.74], [-1.16, 6.19, 22.42], [1.05, 1.6, 23.19], [-1.3, 8.7, 23.67], [-3.52, 5.24, 6.55], [3.3, 6.71, 6.96], [1.07, 8.0, 7.49], [0.78, 9.69, 7.67], [-1.01, 4.01, 8.01], [-3.31, 4.43, 9.37], [-1.53, 4.56, 9.64], [3.35, 6.27, 9.72], [1.0, 7.5, 10.44], [-1.19, 3.5, 10.94], [1.17, 6.34, 12.82], [-1.04, 4.67, 13.29], [1.2, 9.15, 13.95], [1.49, 7.45, 14.1], [-1.32, 1.65, 14.41], [0.98, 6.9, 15.74], [-0.81, 1.1, 16.05], [-1.1, 5.1, 16.2], [1.26, 9.58, 16.86], [-1.13, 2.21, 17.33], [-3.55, 5.03, 19.26], [3.3, 6.78, 19.64], [0.99, 7.97, 20.39], [0.71, 9.66, 20.57], [-0.93, 3.93, 20.75], [-3.25, 4.44, 22.18], [-1.45, 4.49, 22.4], [3.37, 5.94, 23.46], [1.06, 7.36, 23.22], [-1.12, 3.34, 23.6], [0.94, 6.12, 43.85], [0.28, 8.02, 43.63], [-0.85, 8.02, 43.16], [-1.99, 8.02, 42.69], [-2.75, 6.12, 42.34], [-2.17, 8.02, 40.64], [-2.96, 6.12, 40.31], [0.51, 8.03, 39.81], [-0.6, 8.05, 39.3], [-1.43, 6.08, 38.99], [-0.8, 7.97, 37.28], [-1.63, 6.0, 36.97], [-2.73, 6.08, 36.44], [0.76, 8.05, 35.91], [-0.07, 6.08, 35.6], [0.56, 7.97, 33.9], [-0.27, 6.0, 33.59], [-1.37, 6.08, 33.06], [-2.48, 6.15, 32.53], [1.28, 6.08, 32.22], [-2.67, 6.07, 30.51], [1.1, 6.09, 30.21], [-0.01, 6.09, 29.69], [-1.12, 6.08, 29.17], [-1.92, 7.98, 28.87], [-1.32, 6.09, 27.07], [-2.18, 8.02, 26.9], [-3.23, 4.2, 26.39], [0.16, 6.23, 25.64], [-0.8, 8.27, 25.48], [0.94, 9.92, 43.85], [0.28, 0.42, 43.63], [3.74, 6.12, 43.16], [2.61, 6.12, 42.69], [1.85, 4.22, 42.34], [2.43, 6.12, 40.64], [1.63, 4.22, 40.31], [-4.08, 6.13, 39.81], [3.99, 6.15, 39.3], [3.16, 4.18, 38.99], [3.8, 6.07, 37.28], [2.97, 4.1, 36.97], [1.86, 4.18, 36.44], [-3.84, 6.15, 35.91], [-0.07, 9.88, 35.6], [-4.03, 6.07, 33.9], [-0.27, 9.8, 33.59], [3.22, 4.18, 33.06], [2.11, 4.25, 32.53], [-3.31, 4.18, 32.22], [1.92, 4.17, 30.51], [1.12, 9.89, 30.19], [-0.01, 9.9, 29.7], [-1.13, 9.91, 29.22], [2.62, 6.08, 28.84], [3.19, 4.21, 27.22], [2.3, 6.05, 26.83], [1.3, 2.19, 26.41], [0.22, 9.94, 25.97], [3.83, 5.93, 25.43], [0.94, 2.32, 43.85], [0.28, 4.22, 43.63], [-0.85, 4.22, 43.16], [-1.99, 4.22, 42.69], [1.85, 8.02, 42.34], [-2.17, 4.22, 40.64], [1.63, 8.02, 40.31], [0.51, 4.23, 39.81], [-0.6, 4.25, 39.3], [-1.43, 2.28, 38.99], [-0.8, 4.17, 37.28], [-1.63, 2.2, 36.97], [1.86, 7.98, 36.44], [0.76, 4.25, 35.91], [-0.07, 2.28, 35.6], [0.56, 4.17, 33.9], [-0.27, 2.2, 33.59], [-1.37, 2.28, 33.06], [2.11, 8.05, 32.53], [1.28, 2.28, 32.22], [1.92, 7.97, 30.51], [1.1, 2.29, 30.2], [-0.01, 2.27, 29.69], [-1.13, 2.25, 29.18], [-1.91, 4.18, 28.82], [-1.37, 2.22, 27.13], [-2.07, 4.16, 26.8], [1.22, 6.13, 26.25], [0.21, 2.06, 25.86], [-0.65, 3.99, 25.32]], "relaxed_positions_A": [[1.08, 5.24, 6.55], [-1.29, 6.71, 6.96], [1.07, 2.3, 7.49], [0.78, 3.98, 7.67], [-1.01, 9.71, 8.01], [1.28, 4.43, 9.37], [3.06, 4.56, 9.64], [-1.24, 6.27, 9.72], [1.0, 1.8, 10.44], [-1.19, 9.2, 10.94], [-3.42, 6.34, 12.82], [3.55, 4.67, 13.29], [1.2, 3.45, 13.95], [-3.11, 7.45, 14.1], [-1.32, 7.35, 14.41], [-3.62, 6.9, 15.74], [-0.81, 6.8, 16.05], [3.49, 5.1, 16.2], [1.26, 3.88, 16.86], [-1.13, 7.91, 17.33], [1.2, 5.02, 19.24], [-1.25, 6.62, 19.67], [1.17, 2.22, 20.39], [0.87, 3.91, 20.52], [-0.99, 9.96, 20.97], [1.32, 4.5, 22.17], [3.06, 4.42, 22.69], [-1.14, 6.2, 22.39], [1.07, 1.61, 23.2], [-1.3, 8.72, 23.64], [-3.52, 5.24, 6.55], [3.3, 6.71, 6.96], [1.07, 8.0, 7.49], [0.78, 9.69, 7.67], [-1.01, 4.01, 8.01], [-3.31, 4.43, 9.37], [-1.53, 4.56, 9.64], [3.35, 6.27, 9.72], [1.0, 7.5, 10.44], [-1.19, 3.5, 10.94], [1.17, 6.34, 12.82], [-1.04, 4.67, 13.29], [1.2, 9.15, 13.95], [1.49, 7.45, 14.1], [-1.32, 1.65, 14.41], [0.98, 6.9, 15.74], [-0.81, 1.1, 16.05], [-1.1, 5.1, 16.2], [1.26, 9.58, 16.86], [-1.13, 2.21, 17.33], [-3.55, 5.03, 19.22], [3.31, 6.78, 19.68], [1.01, 7.97, 20.36], [0.73, 9.66, 20.54], [-0.93, 3.94, 20.72], [-3.24, 4.46, 22.14], [-1.44, 4.51, 22.37], [3.38, 5.97, 23.37], [1.06, 7.38, 23.24], [-1.12, 3.35, 23.57], [0.96, 6.12, 43.84], [0.29, 8.02, 43.63], [-0.83, 8.02, 43.16], [-1.97, 8.02, 42.68], [-2.73, 6.12, 42.34], [-2.15, 8.02, 40.64], [-2.95, 6.11, 40.31], [0.53, 8.03, 39.8], [-0.59, 8.05, 39.3], [-1.42, 6.08, 38.99], [-0.78, 7.97, 37.28], [-1.61, 6.0, 36.97], [-2.71, 6.08, 36.44], [0.77, 8.05, 35.91], [-0.06, 6.08, 35.6], [0.58, 7.97, 33.89], [-0.25, 6.0, 33.58], [-1.36, 6.08, 33.05], [-2.46, 6.15, 32.53], [1.3, 6.08, 32.22], [-2.66, 6.07, 30.51], [1.1, 6.09, 30.2], [-0.01, 6.09, 29.66], [-1.12, 6.08, 29.13], [-1.91, 7.98, 28.88], [-1.35, 6.09, 27.08], [-2.22, 8.03, 26.88], [-3.26, 4.2, 26.37], [0.11, 6.27, 25.63], [-0.82, 8.29, 25.47], [0.96, 9.92, 43.84], [0.29, 0.42, 43.63], [3.76, 6.12, 43.16], [2.62, 6.12, 42.68], [1.87, 4.22, 42.34], [2.45, 6.12, 40.64], [1.65, 4.21, 40.31], [-4.06, 6.13, 39.8], [4.01, 6.15, 39.3], [3.18, 4.18, 38.99], [3.82, 6.07, 37.28], [2.98, 4.1, 36.97], [1.88, 4.18, 36.44], [-3.82, 6.15, 35.91], [-0.06, 9.88, 35.6], [-4.01, 6.07, 33.89], [-0.25, 9.8, 33.58], [3.24, 4.18, 33.05], [2.13, 4.25, 32.53], [-3.29, 4.18, 32.22], [1.94, 4.17, 30.51], [1.13, 9.89, 30.17], [0.01, 9.9, 29.68], [-1.12, 9.9, 29.2], [2.63, 6.08, 28.85], [3.18, 4.22, 27.22], [2.27, 6.05, 26.8], [1.26, 2.19, 26.38], [0.18, 9.94, 25.96], [3.8, 5.93, 25.41], [0.96, 2.32, 43.84], [0.29, 4.22, 43.63], [-0.83, 4.22, 43.16], [-1.97, 4.22, 42.68], [1.87, 8.02, 42.34], [-2.15, 4.22, 40.64], [1.65, 8.01, 40.31], [0.53, 4.23, 39.8], [-0.59, 4.25, 39.3], [-1.42, 2.28, 38.99], [-0.78, 4.17, 37.28], [-1.61, 2.2, 36.97], [1.88, 7.98, 36.44], [0.77, 4.25, 35.91], [-0.06, 2.28, 35.6], [0.58, 4.17, 33.89], [-0.25, 2.2, 33.58], [-1.36, 2.28, 33.05], [2.13, 8.05, 32.53], [1.3, 2.28, 32.22], [1.94, 7.97, 30.51], [1.11, 2.29, 30.19], [-0.0, 2.27, 29.67], [-1.12, 2.25, 29.15], [-1.9, 4.17, 28.82], [-1.39, 2.22, 27.14], [-2.09, 4.15, 26.77], [1.18, 6.15, 26.23], [0.17, 2.05, 25.84], [-0.68, 3.97, 25.32]], "largest_force_eV_per_A": 0.071}, "run_times": ["structure search with the learned potential PET-MAD and D3 (150 atoms): 442 s on 16 vCPUs (AMD EPYC).", "r²SCAN+rVV10 potentials and edges of a bulk crystal in our DFT code, 2 runs (5 to 20 atoms): 3 to 19 s each on 16 vCPUs (AMD EPYC).", "HSE06 band edges of a bulk crystal in our DFT code (20 atoms): 12 s on 60 vCPUs (AMD EPYC).", "HSE06 band edges of a bulk crystal in our DFT code (5 atoms): 5 s on 16 vCPUs (AMD EPYC).", "r²SCAN+rVV10 relaxation of a slab in our DFT code, 3 runs (60 to 150 atoms): 29 to 224 s each on 16 vCPUs (AMD EPYC, Intel Xeon).", "r²SCAN+rVV10 single point of a slab in our DFT code, 3 runs (60 to 150 atoms): 36 to 120 s each on 16 vCPUs (AMD EPYC)."]}